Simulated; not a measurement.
{"formula": "La6RuBr10", "space_group": "P-1", "property": "magnetic ground state among collinear orders", "method": {"name": "r²SCAN+rVV10", "program": "dft", "known_error": "On insulators without a U in our tests, it told rightly whether a magnet has a net moment or is an antiferromagnet in 124 of 135, missed measured ordered moments by 0.4 μB on average, and gave an order to 9 of 22 that really have none. Its competing phases and elements may have used any of our builds. Put on one zero, their energies agreed within 0.13 meV per atom in nine of ten, but about one magnetic run in fifty ended in another state."}, "caution": "Some of these results are doubtful; see the notes after them.", "values": {"magnetic_order": "none", "kind_of_order_is_decided_in_this_method": true, "net_moment_μB_per_formula_unit": 0.0}, "structure": {"cell": {"a": 7.866, "b": 9.136, "c": 9.917, "alpha": 118.95, "beta": 106.77, "gamma": 98.75}, "sites": [["La", "2i", 0.0009, 0.8427, 0.6513], ["La", "2i", 0.1166, 0.7672, 0.0383], ["La", "2i", 0.3989, 0.2534, 0.1766], ["Ru", "1a", 0, 0, 0], ["Br", "2i", 0.1306, 0.8767, 0.3849], ["Br", "2i", 0.1556, 0.5747, 0.7032], ["Br", "2i", 0.2694, 0.4648, 0.0431], ["Br", "2i", 0.4312, 0.3146, 0.5129], ["Br", "2i", 0.4473, 0.0483, 0.8307]], "relaxed_in": "r²SCAN+rVV10", "starting_structure": "a guess, made by putting other elements into another crystal's structure, and relaxing or resizing it with learned potentials"}, "ground_state": {"method": "r²SCAN+rVV10", "program": "dft", "energy_above_hull_meV_per_atom": 5}, "notes_on_the_results": {"notes": ["The crystal's relaxation moved far from the starting structure.", "No moments survive from a start with parallel spins. The first, coarse run had moments, which died in the relaxation.", "In r²SCAN+rVV10, a gap as narrow as this crystal's is often half the real one, or less."]}}